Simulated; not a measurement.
{"material": "Pnma CaSnO₃(100) on Cmc2₁ HfGeTe₄(010)", "family": "junctions of semiconductors and insulators", "design": {"substrate": "HfGeTe4", "film": "CaSnO3", "fit": 1}, "method": "One abrupt interface between two stoichiometric slabs in vacuum, at 0 K, with the film strained to the substrate. Indices are on the axes of each space group's standard setting. Each crystal was relaxed beforehand in r²SCAN+rVV10 in VASP. The learned potential PET-MAD ranked its faces and endings, and with D3 chose the arrangement, and but for magnetic metals and some other magnets set the film's thinning and inner displacements and each slab's far face, which DFT holds as they are. r²SCAN+rVV10 in our DFT code (PAW, 480 eV, dipole correction) relaxed up to 6 Å on each side of the interface, and the same atoms of each slab alone, for up to three pairs of endings. The values are those of the pair with the highest work of separation less the cost of its two cuts, which is the potential's less what the bare slabs gain in DFT. Band edges are those of the unstrained bulk crystals in HSE06, plus any spin–orbit shift from r²SCAN in VASP, lined up by the atoms' potentials in each slab's middle, and followed to the interface along any field there.", "check_against_measurements": {"summary": "The valence offsets were compared with published measurements on 103 pairs, whatever face was measured, and the conduction offsets on 40, many of them derived from measured gaps. They were 0.91 and 0.93 eV off (root mean square). Half of the valence offsets were within 0.38 eV, but 19 missed by over 1 eV, and the worst by 3.9 eV. Sorted afterwards, those with a face that is said to be made neutral by a partly filled plane, or with a warning of a field, did no better than predicting no change, and those with a gap of over 6 eV were about 1.2 eV off. The work and the dipole are unchecked. About a fifth of the library was added after this comparison: most of its magnets, ordered alloys and semimetals, every crystal of over 24 atoms, and those with Pr, Nd or a noble gas.", "properties": {"valence offset": {"bar": "missed, with a mean error in a change of 0.92 eV, against a bar of 0.35 and 1.76 for predicting no change", "least_change_taken_as_resolved": "0.95 eV"}, "conduction offset": {"bar": "missed, with a mean error in a change of 0.70 eV, against a bar of 0.35 and 1.42 for predicting no change", "least_change_taken_as_resolved": "0.95 eV"}}}, "known_limit": "Our DFT code often warns that a k-mesh, which is shifted off Γ, lacks the crystal's symmetry. For 107 bulk crystals with that warning, the HSE06 gaps were within 0.1 eV of VASP's. Its effect on the slabs is untested.", "warnings": ["Spin–orbit coupling may close or invert HfGeTe₄'s gap, which these edges don't allow for, so they may be out by a few tenths of an eV.", "Nothing tests how far the two crystals would react in time, or whether this interface could be grown. Other faces, endings or oxygen contents can give very different values."], "substrate": {"formula": "HfGeTe4", "space_group": "Cmc2_1", "lattice_lengths_A": [3.98, 16.195, 11.036], "face": "(010)", "cells_in_the_ending": 1, "outer_planes_before_relaxing": "Te, Te at 1.3 Å, Te at 1.6 Å, Hf at 2.2 Å", "on_the_relaxed_bare_face": "each element's outermost atom lies at a depth of 0.0 Å for Te, 2.1 Å for Hf and 3.3 Å for Ge", "hse06_gap_eV": 0.65, "r2scan_rvv10_gap_without_spin_orbit_coupling_eV": 0.48, "spin_orbit_coupling_included": true, "bare_ionisation_energy_eV": 4.66, "bare_electron_affinity_eV": 4.01}, "film": {"formula": "CaSnO3", "space_group": "Pnma", "lattice_lengths_A": [5.683, 7.885, 5.51], "face": "(100)", "cells_in_the_ending": 1, "outer_planes_before_relaxing": "O₂, CaO at 0.9 Å, Sn₂O at 1.2 Å, Ca at 1.4 Å", "on_the_relaxed_bare_face": "each element's outermost atom lies at a depth of 0.0 Å for O, 0.6 Å for Ca and 1.0 Å for Sn", "note": "The lattice lengths are the unstrained crystal's, and the bare levels the strained film's.", "hse06_gap_eV": 4.21, "r2scan_rvv10_gap_without_spin_orbit_coupling_eV": 3.25, "spin_orbit_coupling_included": true, "bare_ionisation_energy_eV": 8.1, "bare_electron_affinity_eV": 3.89}, "fit": "2 cells of CaSnO₃(100) on 2 of HfGeTe₄(010), with [010] along [100], in 87.8 Å² and 212 atoms; the film is strained by +0.9% and +0.1% in the plane and −0.3% along its normal", "values": {"valence_offset_eV": -3.51, "conduction_offset_eV": 0.04, "work_of_separation_J_per_m2": 0.44, "shortest_distance_across_A": 2.44, "interface_dipole_eV": -0.08, "alignment": "between types I and II, as the two conduction edges are nearly level"}, "standard_errors": {}, "definitions": {"valence_offset_eV": "The film's valence edge less the substrate's.", "conduction_offset_eV": "The film's conduction edge less the substrate's.", "work_of_separation_J_per_m2": "The energy to part the interface into two relaxed slabs, with the film still strained.", "shortest_distance_across_A": "The shortest distance between an atom of the substrate and one of the film.", "interface_dipole_eV": "How far joining raises the film's levels against the substrate's, from where a common vacuum level puts them."}, "search": ["the learned potential PET-MAD, with D3's dispersion, relaxed 32 placings, and has a work of separation of 0.49 J/m² for this one", "HfGeTe₄ ends, before relaxing and in one cell of its face, in Te, Te at 1.3 Å, Te at 1.6 Å, Hf at 2.2 Å", "CaSnO₃ ends, before relaxing and in one cell of its face, in O₂, CaO at 0.9 Å, Sn₂O at 1.2 Å, Ca at 1.4 Å"], "other_endings": [], "bonding": "shortest distance across 2.44 Å (O–Te, the film's atom first); contacts within 1.17 times their covalent radii and 0.7 Å of both atoms' shortest: none", "structure": {"cell_A": [[7.961, 0.0, 0.0], [0.0, 11.036, 0.0], [0.0, 0.0, 57.6]], "symbols": "Te Te Te Hf Te Ge Ge Te Hf Te Te Te Te Te Te Hf Te Ge Ge Te Hf Te Te Te Te Te Te Hf Te Ge Ge Te Hf Te Te Te Te Te Te Hf Te Ge Ge Te Hf Te Te Te Te Te Te Hf Te Ge Ge Te Hf Te Te Te Te Te Te Hf Te Ge Ge Te Hf Te Te Te O O Ca O Sn Sn O Ca O O O O Ca O Sn Sn O Ca O O O O Ca O Sn Sn O Ca O O O O Ca O Sn Sn O Ca O O O O Ca O Sn Sn O Ca O O O O Ca O Sn Sn O Ca O O O O Ca O Sn Sn O Ca O O O O Ca O Sn Sn O Ca O O O O Ca O Sn Sn O Ca O O O O Ca O Sn Sn O Ca O O O O Ca O Sn Sn O Ca O O O O Ca O Sn Sn O Ca O O O O Ca O Sn Sn O Ca O O O O Ca O Sn Sn O Ca O O", "substrate_atoms": 72, "positions_from_the_learned_potential_A": [[3.98, 10.69, 6.79], [3.98, 2.1, 8.04], [1.98, 8.02, 8.38], [1.99, 0.03, 8.92], [1.99, 4.68, 10.05], [3.98, 7.64, 10.14], [1.99, 2.11, 10.82], [3.98, 10.21, 10.93], [0.0, 5.53, 12.05], [0.0, 2.52, 12.57], [1.99, 7.59, 12.88], [1.99, 5.19, 14.21], [1.99, 10.71, 14.83], [1.99, 2.07, 16.16], [3.98, 8.04, 16.47], [3.98, 0.01, 17.0], [0.0, 4.68, 18.14], [1.99, 7.61, 18.22], [3.98, 2.09, 18.92], [1.99, 10.2, 19.0], [1.99, 5.53, 20.14], [1.99, 2.52, 20.67], [0.0, 7.59, 20.98], [3.98, 5.19, 22.31], [3.98, 10.71, 22.93], [3.98, 2.07, 24.26], [1.99, 8.04, 24.57], [1.99, 11.03, 25.09], [2.0, 4.66, 26.22], [3.98, 7.62, 26.33], [2.01, 2.09, 27.03], [3.98, 10.2, 27.08], [0.01, 5.51, 28.22], [0.0, 2.47, 28.79], [1.97, 7.59, 28.93], [2.02, 5.2, 30.4], [0.0, 10.69, 6.79], [0.0, 2.1, 8.04], [5.96, 8.02, 8.38], [5.97, 0.03, 8.92], [5.97, 4.68, 10.05], [7.96, 7.64, 10.14], [5.97, 2.11, 10.82], [7.96, 10.21, 10.93], [3.98, 5.53, 12.05], [3.98, 2.52, 12.57], [5.97, 7.59, 12.88], [5.97, 5.19, 14.21], [5.97, 10.71, 14.83], [5.97, 2.07, 16.16], [7.96, 8.04, 16.47], [7.96, 0.01, 17.0], [3.98, 4.68, 18.14], [5.97, 7.61, 18.22], [7.96, 2.09, 18.92], [5.97, 10.2, 19.0], [5.97, 5.53, 20.14], [5.97, 2.52, 20.67], [3.98, 7.59, 20.98], [7.96, 5.19, 22.31], [7.96, 10.71, 22.93], [7.96, 2.07, 24.26], [5.97, 8.04, 24.57], [5.97, 11.03, 25.09], [5.97, 4.66, 26.22], [7.96, 7.61, 26.33], [5.96, 2.09, 27.03], [0.0, 10.2, 27.08], [3.99, 5.53, 28.23], [3.98, 2.49, 28.8], [5.98, 7.59, 28.93], [5.98, 5.2, 30.4], [1.89, 5.48, 50.81], [6.14, 5.48, 50.8], [4.01, 4.64, 50.15], [0.03, 2.29, 50.1], [6.09, 1.61, 49.75], [1.94, 1.61, 49.75], [4.02, 6.89, 49.69], [0.04, 4.52, 49.8], [2.4, 3.38, 48.83], [5.62, 3.38, 48.82], [1.64, 6.18, 48.0], [6.38, 6.18, 47.99], [4.02, 1.73, 47.3], [0.03, 3.85, 47.29], [6.03, 4.41, 47.05], [2.0, 4.41, 47.05], [4.01, 4.94, 46.89], [0.04, 7.12, 46.66], [2.45, 2.76, 45.89], [5.57, 2.76, 45.88], [1.59, 5.49, 45.33], [6.43, 5.49, 45.33], [4.02, 4.33, 44.49], [0.03, 2.21, 44.41], [6.01, 1.64, 44.19], [2.02, 1.64, 44.2], [4.02, 6.59, 43.98], [0.04, 4.48, 43.89], [2.46, 3.31, 43.06], [5.58, 3.31, 43.05], [1.59, 6.07, 42.5], [6.44, 6.07, 42.5], [4.02, 1.72, 41.66], [0.04, 3.83, 41.57], [6.0, 4.4, 41.36], [2.02, 4.4, 41.36], [4.01, 4.97, 41.15], [0.04, 7.08, 41.06], [2.45, 2.73, 40.22], [5.57, 2.73, 40.22], [1.59, 5.49, 39.67], [6.43, 5.49, 39.66], [4.02, 4.33, 38.83], [0.03, 2.21, 38.74], [6.01, 1.64, 38.53], [2.02, 1.64, 38.53], [4.02, 6.59, 38.31], [0.04, 4.48, 38.23], [2.46, 3.31, 37.39], [5.58, 3.31, 37.39], [1.56, 6.04, 36.85], [6.46, 6.04, 36.85], [4.02, 1.69, 36.05], [0.03, 3.82, 35.77], [5.99, 4.4, 35.71], [2.04, 4.4, 35.71], [4.01, 4.95, 35.5], [0.04, 7.13, 35.45], [2.46, 2.69, 34.63], [5.56, 2.69, 34.63], [1.68, 5.42, 33.95], [6.35, 5.42, 33.94], [4.01, 4.32, 33.17], [0.03, 1.95, 32.97], [5.91, 1.67, 32.94], [2.11, 1.67, 32.94], [4.01, 6.56, 32.78], [0.03, 4.24, 32.81], [2.21, 3.34, 31.86], [5.81, 3.34, 31.85], [1.89, 11.0, 50.81], [6.14, 11.0, 50.8], [4.01, 10.16, 50.15], [0.03, 7.81, 50.1], [6.09, 7.12, 49.75], [1.94, 7.13, 49.75], [4.02, 1.38, 49.69], [0.04, 10.04, 49.8], [2.4, 8.9, 48.83], [5.62, 8.9, 48.82], [1.64, 0.66, 48.0], [6.38, 0.67, 47.99], [4.02, 7.25, 47.3], [0.03, 9.37, 47.29], [6.03, 9.93, 47.05], [2.0, 9.92, 47.05], [4.01, 10.46, 46.89], [0.04, 1.6, 46.66], [2.45, 8.28, 45.89], [5.57, 8.28, 45.88], [1.59, 11.01, 45.33], [6.43, 11.01, 45.33], [4.02, 9.84, 44.49], [0.03, 7.72, 44.41], [6.01, 7.16, 44.19], [2.02, 7.16, 44.2], [4.02, 1.08, 43.98], [0.04, 9.99, 43.89], [2.46, 8.83, 43.06], [5.58, 8.83, 43.05], [1.59, 0.55, 42.5], [6.44, 0.55, 42.5], [4.02, 7.24, 41.66], [0.04, 9.35, 41.57], [6.0, 9.92, 41.36], [2.02, 9.92, 41.36], [4.01, 10.48, 41.15], [0.04, 1.56, 41.06], [2.45, 8.25, 40.22], [5.57, 8.25, 40.22], [1.59, 11.01, 39.67], [6.43, 11.01, 39.66], [4.02, 9.84, 38.83], [0.03, 7.72, 38.74], [6.01, 7.16, 38.53], [2.02, 7.16, 38.53], [4.02, 1.08, 38.31], [0.04, 9.99, 38.23], [2.46, 8.83, 37.39], [5.58, 8.83, 37.39], [1.62, 0.55, 36.81], [6.4, 0.55, 36.8], [4.02, 7.22, 36.02], [0.03, 9.43, 35.84], [5.98, 9.91, 35.67], [2.05, 9.91, 35.67], [4.01, 10.47, 35.39], [0.04, 1.5, 35.4], [2.36, 8.14, 34.71], [5.66, 8.15, 34.7], [1.62, 10.98, 33.9], [6.4, 10.98, 33.89], [4.02, 9.78, 32.93], [0.03, 7.43, 33.07], [5.95, 7.18, 32.93], [2.08, 7.18, 32.93], [4.01, 1.0, 32.53], [0.03, 9.68, 32.59], [2.16, 8.87, 31.93], [5.87, 8.87, 31.92]], "relaxed_positions_A": [[3.98, 10.69, 6.79], [3.98, 2.1, 8.04], [1.98, 8.02, 8.38], [1.99, 0.03, 8.92], [1.99, 4.68, 10.05], [3.98, 7.64, 10.14], [1.99, 2.11, 10.82], [3.98, 10.21, 10.93], [0.0, 5.53, 12.05], [0.0, 2.52, 12.57], [1.99, 7.59, 12.88], [1.99, 5.19, 14.21], [1.99, 10.71, 14.83], [1.99, 2.07, 16.16], [3.98, 8.04, 16.47], [3.98, 0.01, 17.0], [0.0, 4.68, 18.14], [1.99, 7.61, 18.22], [3.98, 2.09, 18.92], [1.99, 10.2, 19.0], [1.99, 5.53, 20.14], [1.99, 2.52, 20.67], [0.0, 7.59, 20.98], [3.98, 5.19, 22.31], [3.98, 10.71, 22.93], [3.98, 2.07, 24.26], [1.99, 8.04, 24.57], [1.99, 11.04, 25.1], [2.0, 4.65, 26.25], [3.98, 7.61, 26.31], [2.01, 2.08, 27.07], [3.98, 10.19, 27.09], [0.0, 5.53, 28.22], [0.0, 2.49, 28.83], [1.98, 7.6, 28.95], [2.02, 5.23, 30.42], [0.0, 10.69, 6.79], [0.0, 2.1, 8.04], [5.96, 8.02, 8.38], [5.97, 0.03, 8.92], [5.97, 4.68, 10.05], [7.96, 7.64, 10.14], [5.97, 2.11, 10.82], [7.96, 10.21, 10.93], [3.98, 5.53, 12.05], [3.98, 2.52, 12.57], [5.97, 7.59, 12.88], [5.97, 5.19, 14.21], [5.97, 10.71, 14.83], [5.97, 2.07, 16.16], [7.96, 8.04, 16.47], [7.96, 0.01, 17.0], [3.98, 4.68, 18.14], [5.97, 7.61, 18.22], [7.96, 2.09, 18.92], [5.97, 10.2, 19.0], [5.97, 5.53, 20.14], [5.97, 2.52, 20.67], [3.98, 7.59, 20.98], [7.96, 5.19, 22.31], [7.96, 10.71, 22.93], [7.96, 2.07, 24.26], [5.97, 8.04, 24.57], [5.97, 11.04, 25.1], [5.97, 4.65, 26.25], [7.96, 7.6, 26.31], [5.96, 2.08, 27.07], [0.0, 10.19, 27.08], [3.99, 5.53, 28.23], [3.98, 2.5, 28.85], [5.98, 7.6, 28.95], [5.96, 5.23, 30.42], [1.88, 5.46, 50.87], [6.14, 5.45, 50.86], [4.01, 4.62, 50.22], [0.03, 2.27, 50.17], [6.08, 1.58, 49.81], [1.93, 1.58, 49.82], [4.01, 6.87, 49.75], [0.03, 4.5, 49.87], [2.4, 3.36, 48.89], [5.61, 3.36, 48.88], [1.63, 6.16, 48.07], [6.37, 6.16, 48.06], [4.01, 1.71, 47.37], [0.03, 3.83, 47.36], [6.02, 4.38, 47.11], [1.99, 4.38, 47.11], [4.0, 4.92, 46.95], [0.03, 7.09, 46.73], [2.44, 2.73, 45.95], [5.56, 2.74, 45.94], [1.59, 5.47, 45.4], [6.43, 5.46, 45.39], [4.01, 4.3, 44.56], [0.03, 2.18, 44.47], [6.0, 1.62, 44.26], [2.02, 1.62, 44.26], [4.01, 6.57, 44.04], [0.03, 4.45, 43.96], [2.45, 3.28, 43.12], [5.57, 3.29, 43.12], [1.59, 6.04, 42.56], [6.43, 6.04, 42.56], [4.01, 1.69, 41.72], [0.03, 3.81, 41.64], [6.0, 4.38, 41.42], [2.02, 4.38, 41.42], [4.01, 4.94, 41.21], [0.03, 7.06, 41.12], [2.44, 2.71, 40.29], [5.56, 2.71, 40.28], [1.59, 5.47, 39.73], [6.43, 5.46, 39.73], [4.01, 4.3, 38.89], [0.03, 2.18, 38.81], [6.0, 1.62, 38.59], [2.02, 1.62, 38.59], [4.01, 6.57, 38.38], [0.03, 4.45, 38.29], [2.45, 3.28, 37.45], [5.57, 3.29, 37.45], [1.55, 6.01, 36.92], [6.46, 6.01, 36.92], [4.01, 1.67, 36.11], [0.03, 3.79, 35.87], [5.99, 4.38, 35.77], [2.03, 4.38, 35.77], [4.01, 4.93, 35.57], [0.03, 7.08, 35.48], [2.45, 2.66, 34.71], [5.57, 2.66, 34.71], [1.64, 5.42, 34.03], [6.37, 5.42, 34.03], [4.01, 4.32, 33.22], [0.03, 1.94, 33.04], [5.91, 1.66, 33.01], [2.11, 1.66, 33.01], [4.01, 6.57, 32.89], [0.03, 4.23, 32.82], [2.21, 3.34, 31.96], [5.81, 3.34, 31.96], [1.88, 10.98, 50.87], [6.14, 10.97, 50.86], [4.01, 10.14, 50.22], [0.03, 7.79, 50.17], [6.08, 7.1, 49.81], [1.93, 7.1, 49.82], [4.01, 1.35, 49.75], [0.03, 10.01, 49.87], [2.4, 8.88, 48.89], [5.61, 8.87, 48.88], [1.63, 0.64, 48.07], [6.37, 0.64, 48.06], [4.01, 7.23, 47.37], [0.03, 9.34, 47.36], [6.02, 9.9, 47.11], [1.99, 9.9, 47.11], [4.0, 10.44, 46.95], [0.03, 1.58, 46.73], [2.44, 8.25, 45.95], [5.56, 8.26, 45.94], [1.59, 10.98, 45.4], [6.43, 10.98, 45.39], [4.01, 9.82, 44.56], [0.03, 7.7, 44.47], [6.0, 7.13, 44.26], [2.02, 7.14, 44.26], [4.01, 1.05, 44.04], [0.03, 9.97, 43.96], [2.45, 8.8, 43.12], [5.57, 8.8, 43.12], [1.59, 0.53, 42.56], [6.43, 0.52, 42.56], [4.01, 7.21, 41.72], [0.03, 9.33, 41.64], [6.0, 9.89, 41.42], [2.02, 9.89, 41.42], [4.01, 10.46, 41.21], [0.03, 1.54, 41.12], [2.44, 8.22, 40.29], [5.56, 8.23, 40.28], [1.59, 10.98, 39.73], [6.43, 10.98, 39.73], [4.01, 9.82, 38.89], [0.03, 7.7, 38.81], [6.0, 7.13, 38.59], [2.02, 7.14, 38.59], [4.01, 1.05, 38.38], [0.03, 9.97, 38.29], [2.45, 8.8, 37.45], [5.57, 8.8, 37.45], [1.61, 0.52, 36.88], [6.4, 0.52, 36.88], [4.01, 7.2, 36.08], [0.03, 9.4, 35.91], [5.97, 9.89, 35.73], [2.04, 9.89, 35.73], [4.01, 10.45, 35.46], [0.03, 1.47, 35.45], [2.35, 8.13, 34.77], [5.67, 8.13, 34.77], [1.6, 10.98, 33.99], [6.42, 10.98, 33.98], [4.01, 9.77, 32.98], [0.03, 7.42, 33.11], [5.94, 7.18, 32.99], [2.07, 7.18, 32.99], [4.01, 0.99, 32.66], [0.03, 9.69, 32.61], [2.15, 8.88, 32.01], [5.87, 8.88, 32.01]], "largest_force_eV_per_A": 0.058}, "run_times": ["structure search with the learned potential PET-MAD and D3 (212 atoms): 679 s on 16 vCPUs (AMD EPYC).", "r²SCAN+rVV10 potentials and edges of a bulk crystal in our DFT code, 2 runs (12 to 20 atoms): 6 to 13 s each on 16 vCPUs (AMD EPYC, Intel Xeon).", "HSE06 band edges of a bulk crystal in our DFT code (12 atoms): 47 s on 16 vCPUs (Intel Xeon).", "HSE06 band edges of a bulk crystal in our DFT code (20 atoms): 8 s on 60 vCPUs (AMD EPYC).", "r²SCAN+rVV10 relaxation of a slab in our DFT code, 3 runs (72 to 212 atoms): 122 to 1,533 s each on 16 vCPUs (Intel Xeon).", "r²SCAN+rVV10 single point of a slab in our DFT code, 3 runs (72 to 212 atoms): 87 to 551 s each on 16 vCPUs (Intel Xeon)."]}